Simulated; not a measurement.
{"subject": "Segregation of Y to the Σ3 (110) twist boundary of Mo (bcc)", "series": ["Guests at the Σ3 (110) twist boundary of Mo (bcc), in which the guest changes", "Y at the grain boundaries of Mo (bcc), in which the boundary changes", "Y at the Σ3 (110) twist boundary of bcc metals, in which the host changes"], "method": "Plane-wave PAW r²SCAN, at a cutoff of 450 eV, with no spin–orbit coupling, zero-point energy or entropy. The periodic cell has 156 sites and one guest for every 0.84 nm² of the boundary, 9.5 Å from its images. Its size is fixed, and its second boundary, whose atoms are held, is 15.6 Å away. The learned potential PET-MAD proposed forms at the boundary from 27 starts. r²SCAN relaxed 7 of those forms, mostly the likeliest to be lowest. The perfect crystal, in a cell of 128 sites, was searched likewise. The starts had the guest both on sites and in holes, and an atom that it replaces goes to the perfect crystal. The boundary has more symmetry than the whole cell, so some of the forms that were relaxed may be near copies. Only the lowest of any that match is listed. A guest beside a vacancy wasn't tried, and a large one may lie lower there. Relaxations ran to 0.015 eV/Å, looser than the program's default, on 4 k-points with a Gaussian smearing of 0.25 eV. Each energy is a single point on 23 k-points, at a smearing of 0.15 eV, with a search for lower electronic states, extrapolated to no smearing. In those the program solves a few k-points and interpolates to the rest, which isn't its default, and the search's trials take a coarser mesh. The other cells' meshes are about as dense. The other methods are such single points on r²SCAN's lowest structures, scaled to their own volume of Mo: PBEsol (300 eV, lengths × 0.9932) and RPBE (300 eV, lengths × 1.008). Neighbours are an element's atoms up to 1.25 times as far as its nearest. A segregation energy is a form's energy less that of the guest's lowest form in the perfect crystal, so a negative one means that the boundary binds it. Whether the guest would dissolve or precipitate isn't tested.", "known_errors": "In our tests on 14 cases in metals, twice the area moved the lowest segregation energy by 0.04 eV on average (6% of the mean size, and at most 0.20 eV), and the change in the work of separation by 0.05 eV on average (5% of the mean size, and at most 0.39 eV). Harder searches on other potentials found a form over 0.05 eV lower, in the bulk or at the boundary, in none of 40 random cases, and on the faces in 1 of 40.", "lab_check": "This sort missed its lab check, of segregation energies in metals. Differences between guests' enthalpies in one metal were off by 0.43 eV, or 139% of their measured size. The median of three of our higher-energy boundaries stood for a polycrystal. Ours is the lowest site's energy at 0 K, while a measurement is made hot, and averages over many sites.", "clean_boundary": {"method": "r²SCAN", "crystal": "bcc", "sigma": 3, "disorientation_deg": 60.0, "energy_J_m2": 0.673, "excess_volume_A": 0.07, "work_of_separation_J_m2": 5.39, "roomiest_hole_radius_A": 1.93, "roomiest_hole_radius_in_the_bulk_A": 1.76, "repeat_in_coincidence_cells": 1, "found_by": "A search of 2,604 trials on interatomic potentials, ranked by the learned PET-MAD, varied the grains' slide, the boundary's number of atoms and its repeat, at the crystal's composition. r²SCAN relaxed the lowest candidates, and this is the lowest of those that ended soundly, or the simplest that ties with it."}, "in_the_perfect_crystal": [{"form": "in place of Mo", "r²SCAN": {"site_without_the_guest": {"neighbours": "14 Mo at a mean 2.91 Å", "Voronoi_volume_A3": 15.6}, "guest_to_neighbours_A": {"Mo": [2.81, 2.81, 2.81, 2.81, 2.81, 2.81, 2.81, 2.81, 3.18, 3.18, 3.18, 3.18, 3.18, 3.18]}, "guest_Voronoi_volume_A3": 16.9, "largest_move_of_the_host_A": 0.08, "guest_Bader_charge_e": 1.23}}], "at_the_boundary": [{"form": "in place of Mo, 1.2 Å from the plane", "r²SCAN": {"site_without_the_guest": {"neighbours": "13 Mo at a mean 2.89 Å", "Voronoi_volume_A3": 15.8}, "guest_to_neighbours_A": {"Mo": [2.75, 2.81, 2.81, 2.82, 2.86, 2.86, 2.89, 2.9, 3.13, 3.13, 3.19, 3.23, 3.24]}, "guest_Voronoi_volume_A3": 17.4, "largest_move_of_the_host_A": 0.15, "guest_Bader_charge_e": 1.24, "segregation_energy_eV": -0.1}}, {"form": "in place of Mo, 1.2 Å from the plane", "r²SCAN": {"site_without_the_guest": {"neighbours": "13 Mo at a mean 2.89 Å", "Voronoi_volume_A3": 15.8}, "guest_to_neighbours_A": {"Mo": [2.75, 2.81, 2.81, 2.82, 2.84, 2.86, 2.87, 2.89, 3.15, 3.18, 3.2, 3.22, 3.24]}, "guest_Voronoi_volume_A3": 17.4, "largest_move_of_the_host_A": 0.16, "guest_Bader_charge_e": 1.24, "segregation_energy_eV": -0.07}}, {"form": "in place of Mo, 1.1 Å from the plane (the roomiest site)", "r²SCAN": {"site_without_the_guest": {"neighbours": "14 Mo at a mean 2.93 Å", "Voronoi_volume_A3": 16.1}, "guest_to_neighbours_A": {"Mo": [2.82, 2.83, 2.83, 2.84, 2.85, 2.86, 2.87, 2.87, 3.16, 3.18, 3.19, 3.22, 3.24, 3.25]}, "guest_Voronoi_volume_A3": 17.5, "largest_move_of_the_host_A": 0.11, "guest_Bader_charge_e": 1.26, "segregation_energy_eV": -0.05}}, {"form": "in place of Mo, 3.4 Å from the plane (the tightest site)", "r²SCAN": {"site_without_the_guest": {"neighbours": "14 Mo at a mean 2.90 Å", "Voronoi_volume_A3": 15.5}, "guest_to_neighbours_A": {"Mo": [2.8, 2.81, 2.81, 2.81, 2.81, 2.81, 2.81, 2.82, 3.15, 3.16, 3.17, 3.17, 3.18, 3.18]}, "guest_Voronoi_volume_A3": 16.8, "largest_move_of_the_host_A": 0.12, "guest_Bader_charge_e": 1.24, "segregation_energy_eV": 0.21}}], "lowest_form": {"segregation_energy_eV": {"r²SCAN": -0.1, "PBEsol": -0.04, "RPBE": -0.06}, "agreement": "In r²SCAN and RPBE the boundary binds the guest. In PBEsol the value is within 0.05 eV of zero. They span 0.06 eV, or 60% of the largest."}, "cohesion": {"method": "The cell is parted at the weakest cut that was found for the clean boundary (others may be as weak) by 13 Å of vacuum, with a dipole correction, and relaxed. The change in the work of separation is the guest's energy on the faces less that in its lowest form at the boundary (Rice and Wang's measure), so a positive one strengthens it and a negative one embrittles it. This is ideal brittle parting, with no plasticity, and it matters only as far as the guest gathers there. r²SCAN relaxed 3 of the potential's forms on the faces.", "lab_check": "This sort passed its lab check, of the sign of a guest's effect on cohesion in metals. Most of those measurements are loose, and the size of the change is unchecked.", "with_the_guest_in_its_lowest_form_on_or_just_under_either_face": {"form": "in place of Mo, 0.7 Å beyond the outermost plane of a face", "r²SCAN": {"site_without_the_guest": {"neighbours": "10 Mo at a mean 2.86 Å"}, "guest_off_that_site_A": 0.73, "guest_to_neighbours_A": {"Mo": [2.96, 2.96, 2.98, 2.99, 3.25, 3.25, 3.25, 3.25, 3.56, 3.56]}, "largest_move_of_the_host_A": 0.16, "guest_Bader_charge_e": 1.36, "change_in_work_function_eV": -0.34, "segregation_energy_eV": -2.71}, "change_in_work_of_separation_eV_per_guest": {"r²SCAN": -2.62, "PBEsol": -2.56, "RPBE": -2.44}, "at_this_coverage": {"r²SCAN": {"J_m2": -0.5, "percent_of_the_clean_work": -9.2}}, "agreement": "The methods agree on the sign. In r²SCAN, PBEsol and RPBE it lowers the work of separation of the boundary. They span 0.18 eV, or 7% of the largest."}, "with_the_guest_left_where_that_cut_finds_it": "the same form"}, "structure": {"about": "The lowest form at the boundary, relaxed in r²SCAN, in Å, from the guest outwards. The boundary is normal to z.", "cell": [[7.718, 5.457, 0.0], [-7.718, 5.457, 0.0], [-1.294, -1.03, 29.101]], "atoms": "Y 0.00 0.00 0.00; Mo -1.32 -0.17 2.41; Mo 2.67 0.86 -0.08; Mo 0.04 2.81 -0.10; Mo -1.29 0.86 -2.35; Mo -2.66 -1.05 -0.02; Mo 0.05 -2.86 -0.12; Mo 1.34 -1.00 -2.36; Mo 1.39 -1.08 2.31; Mo 1.35 1.68 2.26; Mo -2.59 1.75 -0.02; Mo 1.32 1.76 -2.31; Mo 2.60 -1.91 -0.08; Mo -1.27 -1.91 -2.30; Mo -1.25 2.55 2.28; Mo -1.24 -2.87 2.27; Mo 2.60 3.56 -0.09; Mo -1.26 3.57 -2.30; Mo -3.83 -0.07 -2.30; Mo 3.89 -0.07 -2.30; Mo -3.83 0.74 2.30; Mo 0.03 -0.08 -4.53; Mo 1.31 -3.72 -2.31; Mo 0.05 0.75 4.51; Mo 1.33 -3.79 2.23; Mo 3.93 0.72 2.31; Mo -3.83 -2.02 2.29; Mo 0.05 -2.00 4.51; Mo 3.93 -2.00 2.31; Mo -5.12 0.82 -0.09; Mo -3.83 2.66 -2.29; Mo 2.62 -0.16 4.51; Mo 1.32 4.49 -2.33; Mo 3.89 2.66 -2.32; Mo 0.04 2.66 -4.53; Mo 5.16 -1.00 -0.01; Mo -2.53 -1.07 4.50; Mo -2.55 -0.99 -4.53; Mo 2.61 0.84 -4.54; Mo 0.02 -2.81 -4.53; Mo 0.05 5.42 -0.10; Mo 5.17 1.71 -0.03; Mo -2.54 1.67 4.52; Mo -2.54 1.74 -4.51; Mo 2.60 -1.89 -4.51; Mo 0.04 3.48 4.49; Mo 2.61 2.57 4.49; Mo 2.62 -2.89 4.51; Mo 2.61 3.56 -4.53; Mo -2.53 -3.80 4.50; Mo 0.04 -4.71 4.49; Mo -5.11 -0.16 4.49; Mo -1.24 -0.16 6.72; Mo -6.39 -1.05 2.23; Mo 6.47 -0.16 2.27; Mo -5.11 0.84 -4.53; Mo 6.45 0.82 -2.31; Mo -1.25 0.83 -6.75; Mo 1.33 -1.07 6.71; Mo 5.17 -0.99 -4.52; Mo 1.32 -0.99 -6.75; Mo 5.20 -1.08 4.50; Mo 0.03 5.38 -4.53; Mo 1.32 1.66 6.71; Mo 5.17 1.74 -4.52; Mo 1.32 1.74 -6.75; Mo -1.26 -1.90 -6.75; Mo -1.24 2.58 6.72; Mo -1.24 -2.88 6.71; Mo -1.26 3.56 -6.75; Mo -3.82 -0.08 -6.75; Mo -3.82 0.74 6.71; Mo 3.89 -0.08 -6.74; Mo 3.90 0.75 6.71; Mo 1.32 -3.71 -6.75; Mo 1.33 -3.80 6.71; Mo -3.83 -1.98 6.72; Mo 3.90 -1.98 6.72; Mo -3.82 2.65 -6.76; Mo 1.32 4.47 -6.75; Mo 3.89 2.65 -6.76; Mo 0.03 -0.08 -8.97; Mo 0.04 0.75 8.95; Mo 0.04 -1.98 8.95; Mo 2.61 -0.16 8.94; Mo -6.39 -1.07 6.70; Mo 6.48 -0.16 6.71; Mo -2.53 -1.06 8.94; Mo 0.03 2.65 -8.98; Mo 6.46 0.83 -6.75; Mo 2.61 0.82 -8.98; Mo -2.53 -0.99 -8.98; Mo 0.04 -2.81 -8.98; Mo -2.53 1.66 8.94; Mo -2.54 1.74 -8.98; Mo 2.61 -1.90 -8.97; Mo 0.04 3.48 8.95; Mo 2.61 2.57 8.93; Mo 2.61 -2.89 8.94; Mo 2.61 3.55 -8.98; Mo -2.53 -3.79 8.94; Mo 0.04 -4.70 8.94; Mo -5.11 -0.16 8.94; Mo -5.11 0.82 -8.98; Mo 5.19 -1.06 8.94; Mo 5.18 -0.99 -8.99; Mo 0.04 5.38 -8.97; Mo 5.18 1.74 -8.98; Mo -1.25 -0.16 11.16; Mo 1.32 -1.06 11.16; Mo -1.25 0.82 -11.20; Mo 1.33 -1.00 -11.19; Mo 1.32 1.67 11.16; Mo 1.33 1.73 -11.18; Mo -1.25 -1.91 -11.20; Mo -1.25 2.57 11.16; Mo -1.25 -2.89 11.16; Mo -3.82 0.76 11.15; Mo -1.25 3.55 -11.20; Mo 3.90 0.76 11.14; Mo -3.82 -0.08 -11.20; Mo 1.32 -3.79 11.16; Mo 3.90 -0.08 -11.20; Mo 1.33 -3.73 -11.18; Mo -3.82 -1.97 11.14; Mo 3.90 -1.97 11.15; Mo 1.32 4.46 -11.19; Mo -3.82 2.65 -11.20; Mo 3.90 2.65 -11.20; Mo 6.47 -0.16 11.16; Mo -6.40 -1.06 11.16; Mo 6.47 0.82 -11.20; Mo 0.05 -0.08 -13.39; Mo 0.04 0.75 13.41; Mo 0.04 -1.98 13.41; Mo 2.62 -0.16 13.35; Mo -2.54 -1.04 13.34; Mo 0.05 2.65 -13.39; Mo 2.60 0.80 -13.39; Mo 0.05 -2.81 -13.39; Mo -2.54 1.68 13.34; Mo -2.53 -0.98 -13.46; Mo 2.60 -1.93 -13.39; Mo -2.53 1.74 -13.46; Mo 2.62 2.57 13.35; Mo 0.04 3.47 13.41; Mo 2.62 -2.89 13.35; Mo 2.60 3.53 -13.39; Mo -2.54 -3.77 13.34; Mo 0.04 -4.71 13.41; Mo -5.10 -0.16 13.35; Mo 5.17 -1.04 13.34; Mo -5.11 0.80 -13.39; Mo 0.05 5.38 -13.39; Mo 5.19 -0.98 -13.46; Mo 5.19 1.74 -13.46"}, "run_times": ["relaxations with the learned potential PET-MAD, which propose the guest's sites, 3 runs (128 to 156 atoms): 59 to 139 s each on 16 vCPUs (AMD EPYC, Intel Xeon).", "r²SCAN relaxation, 13 runs (128 to 156 atoms): 177 to 1,959 s each on 8 vCPUs (AMD EPYC, AMD EPYC 9755, Intel Xeon).", "r²SCAN single point, with a search for lower electronic states, in the DFT code, 10 runs (128 to 156 atoms): 340 to 2,041 s each on 16 vCPUs (AMD EPYC, Intel Xeon, Intel Xeon 6975P-C).", "PBEsol stresses of the perfect crystal, for its lattice, in the DFT code (1 atoms): 5 s on 16 vCPUs (AMD EPYC).", "PBEsol single point, with a search for lower electronic states, in the DFT code, 3 runs (128 to 156 atoms): 144 to 559 s each on 16 vCPUs (AMD EPYC, Intel Xeon).", "RPBE stresses of the perfect crystal, for its lattice, in the DFT code (1 atoms): 4 s on 16 vCPUs (AMD EPYC).", "RPBE single point, with a search for lower electronic states, in the DFT code, 3 runs (128 to 156 atoms): 100 to 472 s each on 16 vCPUs (AMD EPYC, Intel Xeon).", "PBEsol single point, with a search for lower electronic states, in the DFT code, 2 runs (156 atoms): 25 to 29 s each on one H200.", "RPBE single point, with a search for lower electronic states, in the DFT code, 2 runs (156 atoms): 22 to 30 s each on one H200.", "r²SCAN relaxation (156 atoms): 14 s on one H200.", "r²SCAN relaxation, 4 runs (156 to 157 atoms): 498 to 1,014 s each on 16 vCPUs (AMD EPYC, Intel Xeon).", "r²SCAN single point, with a search for lower electronic states, in the DFT code (156 atoms): 82 s on one H200.", "r²SCAN single point, with a search for lower electronic states, in the DFT code, in which at least one calculation stopped for want of memory: 209 s on 16 vCPUs (AMD EPYC).", "r²SCAN single point, with a search for lower electronic states, in the DFT code (156 atoms): 109 s on one H100.", "PBEsol single point, with a search for lower electronic states, in the DFT code (156 atoms): 35 s on one H100.", "RPBE single point, with a search for lower electronic states, in the DFT code (156 atoms): 41 s on one H100."]}